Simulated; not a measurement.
{"formula": "Y2B6O10(OH)4·H2O", "space_group": "C2/c", "property": "orbital make-up of the electronic states", "method": {"name": "r²SCAN+rVV10, with Löwdin's projections of the states", "program": "our DFT code", "known_error": "In our tests on 61 crystals, our DFT code and VASP agreed within 0.05 eV on a centre and 1 point on a share nine times in ten, but another choice of orbitals often changes a share by 10 to 60% of itself, and typically moves a centre by 0.1 eV, or by 0.3 for an early metal's d and 0.7 for a metal's p."}, "notes": ["Our DFT code projects the states on free atoms' orbitals, made orthogonal by Löwdin's method, and our own script averages over energy, so counts and shares are approximate.", "A shell's centre is the mean energy of the middle 80% of its filled states, over all its element's atoms, and its marks are the means around their 10% and 90% points. Its count includes its share of the bonds, so a formally empty shell has one too.", "What a shell has below the lowest energy that is counted, as in the 2s bands of N, O and F, is left out, so its count can be short.", "Energies are from the valence-band top, and states are counted down to −12 eV. A shell may have gaps between its marks, so its centre is a mean and needn't be a level. Weight in a distant band can pull a mark far out, and the centre too.", "The shares of the highest filled and the lowest empty state are means over any states that are degenerate with them. Those within 0.3 eV can differ, since a flatter band nearby can outweigh that state.", "The rest of the states lies in shells that aren't named, such as most elements' outer s, or in no orbital, as between the atoms. Most metals' empty p shells aren't projected on, so their neighbours' counts and shares take in part of that weight.", "The d shell of Y is wide enough to take in part of the neighbours' states, so its weight in the filled states can be too high.", "The remaining notes are on the crystal's structure and ground state.", "The gap in r²SCAN+rVV10 is typically 20 to 30% too narrow, by our tests."], "structure": {"cell": {"a": 21.444, "b": 4.315, "c": 11.662, "beta": 108.33}, "sites": [["Y", "8f", 0.2044, 0.0709, 0.3307], ["H", "8f", 0.0055, 0.0866, 0.1886], ["H", "8f", 0.014, 0.3401, 0.9288], ["H", "8f", 0.0759, 0.3692, 0.2968], ["B", "8f", 0.0796, 0.2469, 0.5834], ["B", "8f", 0.1393, 0.4808, 0.9583], ["B", "8f", 0.1837, 0.0241, 0.5748], ["O", "4e", 0, 0.2323, 0.25], ["O", "8f", 0.0237, 0.2063, 0.6133], ["O", "8f", 0.0824, 0.4651, 0.5005], ["O", "8f", 0.1232, 0.4241, 0.3305], ["O", "8f", 0.1326, 0.058, 0.638], ["O", "8f", 0.1594, 0.1609, 0.9659], ["O", "8f", 0.1957, 0.3336, 0.5307], ["O", "8f", 0.2436, 0.0775, 0.1647]], "relaxed_in": "r²SCAN+rVV10", "starting_structure": "a guess, made by putting other elements into another crystal's structure, and relaxing or resizing it with learned potentials"}, "values": {"filled_shells": {"Y 4d": {"electrons_per_atom": 1.1, "centre_eV": -2.57, "lower_mark_eV": -5.9, "upper_mark_eV": -0.7}, "H 1s": {"electrons_per_atom": 0.4, "centre_eV": -6.24, "lower_mark_eV": -8.0, "upper_mark_eV": -3.7}, "B 2p": {"electrons_per_atom": 1.1, "centre_eV": -5.05, "lower_mark_eV": -7.3, "upper_mark_eV": -2.3}, "O 2p": {"electrons_per_atom": 4.9, "centre_eV": -2.87, "lower_mark_eV": -7.0, "upper_mark_eV": -0.5}}, "shares_within_0.3_eV_of_the_valence_band_top_percent": {"O 2p": 96, "Y 4d": 1, "the rest": 2}, "shares_within_0.3_eV_of_the_conduction_band_bottom_percent": {"Y 4d": 87, "O 2p": 6, "B 2p": 2, "the rest": 4}, "shares_of_the_highest_filled_state_percent": {"O 2p": 97, "Y 4d": 1, "the rest": 2}, "shares_of_the_lowest_empty_state_percent": {"Y 4d": 88, "O 2p": 6, "B 2p": 2, "the rest": 4}}, "ground_state": {"method": "r²SCAN+rVV10", "program": "our DFT code", "energy_above_hull_meV_per_atom": 0, "magnetic_order": "none"}, "run_times": {"this_property": ["Our DFT code, r²SCAN+rVV10 single point with density of states (58 atoms, 108 k-points, 845-point k-mesh for the density of states): 5.1 min on 16 vCPUs (Intel Xeon)."]}}